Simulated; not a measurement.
{"material": "Ibam SiSe₂(110) on R-3m AgScO₂(11-20)", "family": "junctions of semiconductors and insulators", "design": {"substrate": "AgScO2", "film": "SiSe2", "fit": 1}, "method": "One abrupt interface between two stoichiometric slabs in vacuum, at 0 K, with the film strained to the substrate. Indices are on the axes of each space group's standard setting. Each crystal was relaxed beforehand in r²SCAN+rVV10 in VASP. The learned potential PET-MAD ranked its faces and endings, and with D3 chose the arrangement, and but for magnetic metals and some other magnets set the film's thinning and inner displacements and each slab's far face, which DFT holds as they are. r²SCAN+rVV10 in our DFT code (PAW, 480 eV, dipole correction) relaxed up to 6 Å on each side of the interface, and the same atoms of each slab alone, for up to three pairs of endings. The values are those of the pair with the highest work of separation less the cost of its two cuts, which is the potential's less what the bare slabs gain in DFT. Band edges are those of the unstrained bulk crystals in HSE06, plus any spin–orbit shift from r²SCAN in VASP, lined up by the atoms' potentials in each slab's middle, and followed to the interface along any field there.", "check_against_measurements": {"summary": "The valence offsets were compared with published measurements on 103 pairs, whatever face was measured, and the conduction offsets on 40, many of them derived from measured gaps. They were 0.91 and 0.93 eV off (root mean square). Half of the valence offsets were within 0.38 eV, but 19 missed by over 1 eV, and the worst by 3.9 eV. Sorted afterwards, those with a face that is said to be made neutral by a partly filled plane, or with a warning of a field, did no better than predicting no change, and those with a gap of over 6 eV were about 1.2 eV off. The work and the dipole are unchecked. About a fifth of the library was added after this comparison: most of its magnets, ordered alloys and semimetals, every crystal of over 24 atoms, and those with Pr, Nd or a noble gas.", "properties": {"valence offset": {"bar": "missed, with a mean error in a change of 0.92 eV, against a bar of 0.35 and 1.76 for predicting no change", "least_change_taken_as_resolved": "0.95 eV"}, "conduction offset": {"bar": "missed, with a mean error in a change of 0.70 eV, against a bar of 0.35 and 1.42 for predicting no change", "least_change_taken_as_resolved": "0.95 eV"}}}, "known_limit": "Our DFT code often warns that a k-mesh, which is shifted off Γ, lacks the crystal's symmetry. For 107 bulk crystals with that warning, the HSE06 gaps were within 0.1 eV of VASP's. Its effect on the slabs is untested.", "warnings": ["Nothing tests how far the two crystals would react in time, or whether this interface could be grown. Other faces, endings or oxygen contents can give very different values."], "substrate": {"formula": "AgScO2", "space_group": "R-3m", "lattice_lengths_A": [3.199, 3.199, 18.572], "face": "(11-20)", "cells_in_the_ending": 1, "outer_planes_before_relaxing": "AgScO₂, AgScO₂ at 1.6 Å", "on_the_relaxed_bare_face": "each element's outermost atom lies at a depth of 0.0 Å for O, 0.1 Å for Ag and 0.1 Å for Sc", "hse06_gap_eV": 3.52, "r2scan_rvv10_gap_without_spin_orbit_coupling_eV": 2.52, "spin_orbit_coupling_included": true, "bare_ionisation_energy_eV": 5.53, "bare_electron_affinity_eV": 2.01}, "film": {"formula": "SiSe2", "space_group": "Ibam", "lattice_lengths_A": [6.008, 9.642, 5.851], "face": "(110)", "cells_in_the_ending": 1, "outer_planes_before_relaxing": "Se, Se at 1.3 Å, Si₂ at 1.7 Å, Se at 2.2 Å", "on_the_relaxed_bare_face": "each element's outermost atom lies at a depth of 0.0 Å for Se and 1.7 Å for Si", "note": "The lattice lengths are the unstrained crystal's, and the bare levels the strained film's.", "hse06_gap_eV": 2.66, "r2scan_rvv10_gap_without_spin_orbit_coupling_eV": 2.04, "spin_orbit_coupling_included": true, "bare_ionisation_energy_eV": 6.22, "bare_electron_affinity_eV": 3.56}, "fit": "3 cells of SiSe₂(110) on 3 of AgScO₂(11-20), with [1-11] along [1-10-1], in 102.9 Å² and 216 atoms; the film is strained by +2.1% and +1.1% in the plane and −0.2% along its normal", "values": {"valence_offset_eV": -1.0, "conduction_offset_eV": -1.87, "work_of_separation_J_per_m2": 0.36, "shortest_distance_across_A": 2.82, "interface_dipole_eV": -0.32, "alignment": "staggered (type II), with the lower conduction edge in SiSe₂ and the higher valence edge in AgScO₂"}, "standard_errors": {}, "definitions": {"valence_offset_eV": "The film's valence edge less the substrate's.", "conduction_offset_eV": "The film's conduction edge less the substrate's.", "work_of_separation_J_per_m2": "The energy to part the interface into two relaxed slabs, with the film still strained.", "shortest_distance_across_A": "The shortest distance between an atom of the substrate and one of the film.", "interface_dipole_eV": "How far joining raises the film's levels against the substrate's, from where a common vacuum level puts them."}, "search": ["the learned potential PET-MAD, with D3's dispersion, relaxed 32 placings, and has a work of separation of 0.41 J/m² for this one", "AgScO₂ ends, before relaxing and in one cell of its face, in AgScO₂, AgScO₂ at 1.6 Å", "SiSe₂ ends, before relaxing and in one cell of its face, in Se, Se at 1.3 Å, Si₂ at 1.7 Å, Se at 2.2 Å"], "other_endings": [], "bonding": "shortest distance across 2.82 Å (Se–Sc, the film's atom first); contacts within 1.17 times their covalent radii and 0.7 Å of both atoms' shortest: Se–Sc 2.9 per nm² at 2.82–3.38 Å", "structure": {"cell_A": [[1.847, 6.191, 0.0], [-14.777, 6.191, 0.0], [0.0, 0.0, 51.2]], "symbols": "Ag Sc O O Ag Sc O O Ag Sc O O Ag Sc O O Ag Sc O O Ag Sc O O Ag Sc O O Ag Sc O O Ag Sc O O Ag Sc O O Ag Sc O O Ag Sc O O Ag Sc O O Ag Sc O O Ag Sc O O Ag Sc O O Ag Sc O O Ag Sc O O Ag Sc O O Ag Sc O O Ag Sc O O Ag Sc O O Ag Sc O O Ag Sc O O Ag Sc O O Ag Sc O O Ag Sc O O Ag Sc O O Ag Sc O O Ag Sc O O Ag Sc O O Ag Sc O O Ag Sc O O Ag Sc O O Ag Sc O O Ag Sc O O Se Se Si Si Se Se Se Se Si Si Se Se Se Se Si Si Se Se Se Se Si Si Se Se Se Se Si Si Se Se Se Se Si Si Se Se Se Se Si Si Se Se Se Se Si Si Se Se Se Se Si Si Se Se Se Se Si Si Se Se Se Se Si Si Se Se Se Se Si Si Se Se", "substrate_atoms": 144, "positions_from_the_learned_potential_A": [[-6.46, 6.18, 6.64], [-4.62, 3.09, 6.64], [-6.31, 4.13, 6.51], [-6.62, 8.24, 6.52], [-3.7, 6.19, 8.16], [-5.54, 9.28, 7.94], [-9.23, 4.12, 8.06], [-3.7, 8.25, 8.07], [-6.46, 6.19, 9.68], [-4.62, 3.09, 9.7], [-6.46, 4.11, 9.65], [-6.47, 8.27, 9.66], [-3.69, 6.19, 11.24], [-7.39, 3.1, 11.24], [-9.24, 4.12, 11.24], [-3.69, 8.26, 11.24], [-6.47, 6.19, 12.84], [-4.62, 3.1, 12.84], [-6.47, 4.12, 12.84], [-6.47, 8.26, 12.84], [-3.69, 6.19, 14.44], [-7.39, 3.1, 14.44], [-9.24, 4.12, 14.44], [-3.69, 8.26, 14.44], [-6.47, 6.19, 16.04], [-4.62, 3.1, 16.04], [-6.47, 4.12, 16.04], [-6.47, 8.26, 16.04], [-3.69, 6.19, 17.64], [-7.39, 3.1, 17.64], [-9.24, 4.12, 17.64], [-3.69, 8.26, 17.64], [-6.47, 6.19, 19.23], [-4.62, 3.1, 19.27], [-6.48, 4.12, 19.23], [-6.46, 8.26, 19.23], [-3.69, 6.21, 20.82], [-5.55, 9.28, 20.81], [-9.23, 4.09, 20.86], [-3.69, 8.28, 20.83], [-6.46, 6.16, 22.32], [-4.61, 3.12, 22.54], [-6.49, 4.1, 22.46], [-6.45, 8.23, 22.44], [-9.28, 6.13, 23.91], [-5.53, 9.22, 23.91], [-9.09, 4.06, 24.02], [-3.78, 8.23, 23.94], [-0.92, 6.18, 6.64], [0.92, 3.09, 6.64], [-0.77, 4.13, 6.51], [-2.93, 2.04, 6.52], [1.84, 6.19, 8.16], [-1.85, 3.09, 7.94], [-3.69, 4.12, 8.06], [-0.0, 2.06, 8.07], [-0.92, 6.19, 9.68], [0.92, 3.09, 9.7], [-0.92, 4.11, 9.65], [-2.77, 2.08, 9.66], [-0.0, 0.0, 11.24], [-1.85, 3.1, 11.24], [-3.69, 4.12, 11.24], [-0.0, 2.07, 11.24], [-0.92, 6.19, 12.84], [0.92, 3.1, 12.84], [-0.92, 4.12, 12.84], [-2.77, 2.07, 12.84], [-0.0, 0.0, 14.44], [-1.85, 3.1, 14.44], [-3.69, 4.12, 14.44], [0.0, 2.07, 14.44], [-0.92, 6.19, 16.04], [0.92, 3.1, 16.04], [-0.92, 4.12, 16.04], [-2.77, 2.07, 16.04], [-0.0, 0.0, 17.64], [-1.85, 3.1, 17.64], [-3.69, 4.12, 17.64], [0.0, 2.07, 17.64], [-0.92, 6.2, 19.21], [-13.85, 9.28, 19.26], [-0.92, 4.13, 19.21], [-2.77, 2.08, 19.22], [-12.92, 12.38, 20.79], [-1.84, 3.12, 20.78], [-3.69, 4.13, 20.81], [-0.02, 2.08, 20.8], [-0.9, 6.23, 22.3], [-13.85, 9.28, 22.51], [-0.9, 4.16, 22.37], [-2.75, 2.1, 22.4], [-3.67, 6.19, 23.86], [-1.82, 3.14, 23.83], [-3.55, 4.16, 23.96], [-0.14, 2.07, 23.94], [-12.01, 6.18, 6.64], [-8.31, 9.28, 6.64], [-10.01, 10.32, 6.51], [-12.16, 8.24, 6.52], [-9.24, 6.19, 8.16], [-11.08, 9.28, 7.94], [-12.93, 10.31, 8.06], [-9.24, 8.25, 8.07], [-12.01, 6.19, 9.68], [-8.31, 9.29, 9.7], [-10.16, 10.3, 9.65], [-12.01, 8.27, 9.66], [-9.24, 6.19, 11.24], [-11.08, 9.29, 11.24], [-12.93, 10.31, 11.24], [-9.24, 8.26, 11.24], [-12.01, 6.19, 12.84], [-8.31, 9.29, 12.84], [-10.16, 10.31, 12.84], [-12.01, 8.26, 12.84], [-9.24, 6.19, 14.44], [-11.08, 9.29, 14.44], [-12.93, 10.31, 14.44], [-9.24, 8.26, 14.44], [-12.01, 6.19, 16.04], [-8.31, 9.29, 16.04], [-10.16, 10.31, 16.04], [-12.01, 8.26, 16.04], [-9.24, 6.19, 17.64], [-11.08, 9.29, 17.64], [-12.93, 10.31, 17.64], [-9.24, 8.26, 17.64], [-12.0, 6.18, 19.22], [-8.31, 9.28, 19.28], [-10.16, 10.3, 19.23], [-12.0, 8.25, 19.22], [-9.24, 6.17, 20.84], [-11.08, 9.26, 20.79], [-12.91, 10.29, 20.8], [-9.23, 8.25, 20.83], [-12.0, 6.17, 22.34], [-8.31, 9.25, 22.59], [-10.15, 10.3, 22.43], [-12.02, 8.24, 22.41], [-0.02, 0.03, 23.83], [-11.11, 9.29, 23.86], [-12.82, 10.36, 23.87], [-9.43, 8.19, 23.95], [-12.53, 9.09, 44.69], [-0.39, 0.2, 43.37], [-11.26, 8.27, 42.98], [-13.41, 10.33, 42.98], [-0.89, 3.94, 42.64], [-12.14, 9.5, 41.27], [-0.08, 0.59, 39.57], [-0.84, 4.12, 38.33], [-3.07, 3.93, 37.86], [-0.92, 1.87, 37.87], [-11.77, 9.94, 37.41], [-14.38, 7.27, 36.16], [-0.47, 4.47, 34.48], [-11.7, 10.06, 33.24], [0.84, 3.68, 32.77], [-11.78, 7.81, 32.78], [-14.01, 7.63, 32.32], [0.0, 4.96, 31.07], [-11.52, 10.24, 29.44], [0.33, 1.29, 28.01], [-1.87, 0.8, 27.64], [-4.06, 2.93, 27.48], [0.18, 4.75, 27.2], [-3.08, 1.64, 25.87], [-2.06, 7.03, 44.69], [-4.7, 4.33, 43.37], [-0.79, 6.2, 42.98], [-4.79, 2.07, 42.98], [-5.2, 8.07, 42.64], [-1.67, 7.44, 41.27], [-4.39, 4.71, 39.57], [-5.15, 8.24, 38.33], [-7.38, 8.05, 37.86], [-5.23, 6.0, 37.87], [-3.15, 1.68, 37.41], [-3.92, 5.21, 36.16], [-4.78, 8.6, 34.48], [-3.08, 1.81, 33.24], [-3.47, 7.81, 32.77], [-1.31, 5.75, 32.78], [-3.54, 5.56, 32.32], [-6.16, 2.9, 31.07], [-3.21, 1.74, 29.26], [-3.6, 5.17, 27.65], [-5.87, 5.32, 27.51], [-7.93, 7.49, 27.68], [-6.33, 3.09, 27.16], [-6.78, 6.65, 25.85], [-8.22, 4.96, 44.69], [-9.01, 8.46, 43.37], [-6.95, 4.14, 42.98], [-9.1, 6.2, 42.98], [-11.36, 6.01, 42.64], [-7.83, 5.37, 41.27], [-8.7, 8.84, 39.57], [-11.31, 6.18, 38.33], [-13.54, 5.99, 37.86], [-9.54, 10.12, 37.87], [-7.46, 5.81, 37.41], [-8.23, 9.33, 36.16], [-10.93, 6.53, 34.48], [-7.39, 5.93, 33.24], [-9.62, 5.75, 32.77], [-7.47, 3.69, 32.78], [-7.85, 9.69, 32.32], [-10.47, 7.03, 31.07], [-6.94, 6.23, 29.3], [-7.79, 9.71, 28.2], [-10.03, 9.54, 27.84], [-12.4, 11.42, 27.68], [-10.19, 7.32, 27.33], [-10.7, 10.98, 26.18]], "relaxed_positions_A": [[-6.46, 6.18, 6.64], [-4.62, 3.09, 6.64], [-6.31, 4.13, 6.51], [-6.62, 8.24, 6.52], [-3.7, 6.19, 8.16], [-5.54, 9.28, 7.94], [-9.23, 4.12, 8.06], [-3.7, 8.25, 8.07], [-6.46, 6.19, 9.68], [-4.62, 3.09, 9.7], [-6.46, 4.11, 9.65], [-6.47, 8.27, 9.66], [-3.69, 6.19, 11.24], [-7.39, 3.1, 11.24], [-9.24, 4.12, 11.24], [-3.69, 8.26, 11.24], [-6.47, 6.19, 12.84], [-4.62, 3.1, 12.84], [-6.47, 4.12, 12.84], [-6.47, 8.26, 12.84], [-3.69, 6.19, 14.44], [-7.39, 3.1, 14.44], [-9.24, 4.12, 14.44], [-3.69, 8.26, 14.44], [-6.47, 6.19, 16.04], [-4.62, 3.1, 16.04], [-6.47, 4.12, 16.04], [-6.47, 8.26, 16.04], [-3.69, 6.19, 17.64], [-7.39, 3.1, 17.64], [-9.24, 4.12, 17.64], [-3.69, 8.26, 17.64], [-6.47, 6.19, 19.22], [-4.62, 3.1, 19.26], [-6.48, 4.12, 19.24], [-6.46, 8.26, 19.24], [-3.69, 6.21, 20.82], [-5.54, 9.28, 20.81], [-9.24, 4.1, 20.87], [-3.69, 8.28, 20.85], [-6.47, 6.17, 22.33], [-4.61, 3.12, 22.54], [-6.48, 4.11, 22.46], [-6.46, 8.23, 22.45], [-9.3, 6.13, 23.89], [-5.53, 9.23, 23.9], [-9.08, 4.08, 24.03], [-3.79, 8.23, 23.96], [-0.92, 6.18, 6.64], [0.92, 3.09, 6.64], [-0.77, 4.13, 6.51], [-2.93, 2.04, 6.52], [1.84, 6.19, 8.16], [-1.85, 3.09, 7.94], [-3.69, 4.12, 8.06], [-0.0, 2.06, 8.07], [-0.92, 6.19, 9.68], [0.92, 3.09, 9.7], [-0.92, 4.11, 9.65], [-2.77, 2.08, 9.66], [0.0, 0.0, 11.24], [-1.85, 3.1, 11.24], [-3.69, 4.12, 11.24], [0.0, 2.07, 11.24], [-0.92, 6.19, 12.84], [0.92, 3.1, 12.84], [-0.92, 4.12, 12.84], [-2.77, 2.07, 12.84], [0.0, 0.0, 14.44], [-1.85, 3.1, 14.44], [-3.69, 4.12, 14.44], [0.0, 2.07, 14.44], [-0.92, 6.19, 16.04], [0.92, 3.1, 16.04], [-0.92, 4.12, 16.04], [-2.77, 2.07, 16.04], [0.0, 0.0, 17.64], [-1.85, 3.1, 17.64], [-3.69, 4.12, 17.64], [0.0, 2.07, 17.64], [-0.92, 6.2, 19.21], [-13.85, 9.28, 19.25], [-0.92, 4.13, 19.21], [-2.77, 2.08, 19.23], [-12.93, 12.38, 20.8], [-1.85, 3.12, 20.78], [-3.7, 4.13, 20.83], [-0.02, 2.08, 20.82], [-0.89, 6.24, 22.31], [-13.85, 9.28, 22.5], [-0.9, 4.17, 22.37], [-2.75, 2.11, 22.41], [-3.69, 6.19, 23.87], [-1.81, 3.16, 23.83], [-3.55, 4.16, 23.98], [-0.15, 2.07, 23.95], [-12.01, 6.18, 6.64], [-8.31, 9.28, 6.64], [-10.01, 10.32, 6.51], [-12.16, 8.24, 6.52], [-9.24, 6.19, 8.16], [-11.08, 9.28, 7.94], [-12.93, 10.31, 8.06], [-9.24, 8.25, 8.07], [-12.01, 6.19, 9.68], [-8.31, 9.29, 9.7], [-10.16, 10.3, 9.65], [-12.01, 8.27, 9.66], [-9.24, 6.19, 11.24], [-11.08, 9.29, 11.24], [-12.93, 10.31, 11.24], [-9.24, 8.26, 11.24], [-12.01, 6.19, 12.84], [-8.31, 9.29, 12.84], [-10.16, 10.31, 12.84], [-12.01, 8.26, 12.84], [-9.24, 6.19, 14.44], [-11.08, 9.29, 14.44], [-12.93, 10.31, 14.44], [-9.24, 8.26, 14.44], [-12.01, 6.19, 16.04], [-8.31, 9.29, 16.04], [-10.16, 10.31, 16.04], [-12.01, 8.26, 16.04], [-9.24, 6.19, 17.64], [-11.08, 9.29, 17.64], [-12.93, 10.31, 17.64], [-9.24, 8.26, 17.64], [-12.0, 6.18, 19.22], [-8.31, 9.28, 19.27], [-10.16, 10.3, 19.24], [-12.0, 8.25, 19.22], [-9.24, 6.17, 20.84], [-11.08, 9.26, 20.79], [-12.91, 10.3, 20.82], [-9.23, 8.25, 20.85], [-12.01, 6.17, 22.33], [-8.31, 9.26, 22.58], [-10.16, 10.29, 22.43], [-12.02, 8.23, 22.4], [-0.02, 0.02, 23.85], [-11.11, 9.27, 23.85], [-12.81, 10.36, 23.89], [-9.42, 8.2, 23.97], [-12.69, 8.95, 44.61], [-0.55, 0.06, 43.29], [-11.41, 8.12, 42.9], [-13.57, 10.18, 42.9], [-1.05, 3.8, 42.55], [-12.3, 9.36, 41.19], [-0.23, 0.44, 39.49], [-1.0, 3.97, 38.24], [-3.23, 3.78, 37.78], [-1.07, 1.73, 37.79], [-11.93, 9.79, 37.33], [-14.54, 7.13, 36.08], [-0.62, 4.33, 34.4], [-11.86, 9.92, 33.16], [0.69, 3.54, 32.69], [-11.93, 7.67, 32.7], [-14.17, 7.48, 32.24], [-0.16, 4.82, 30.99], [-11.52, 10.25, 29.39], [0.33, 1.29, 27.96], [-1.87, 0.81, 27.56], [-4.05, 2.93, 27.43], [0.19, 4.76, 27.14], [-3.11, 1.62, 25.81], [-2.22, 6.88, 44.61], [-4.86, 4.19, 43.29], [-0.95, 6.06, 42.9], [-4.95, 1.93, 42.9], [-5.36, 7.93, 42.55], [-1.83, 7.29, 41.19], [-4.54, 4.57, 39.49], [-5.31, 8.1, 38.24], [-7.54, 7.91, 37.78], [-5.38, 5.85, 37.79], [-3.31, 1.54, 37.33], [-4.07, 5.06, 36.08], [-4.93, 8.45, 34.4], [-3.23, 1.66, 33.16], [-3.62, 7.67, 32.69], [-1.47, 5.61, 32.7], [-3.7, 5.42, 32.24], [-6.31, 2.76, 30.99], [-3.17, 1.76, 29.22], [-3.6, 5.16, 27.7], [-5.87, 5.32, 27.48], [-7.93, 7.49, 27.62], [-6.32, 3.1, 27.12], [-6.76, 6.66, 25.82], [-8.38, 4.82, 44.61], [-9.17, 8.31, 43.29], [-7.1, 4.0, 42.9], [-9.26, 6.06, 42.9], [-11.52, 5.86, 42.55], [-7.99, 5.23, 41.19], [-8.85, 8.7, 39.49], [-11.46, 6.04, 38.24], [-13.7, 5.85, 37.78], [-9.69, 9.98, 37.79], [-7.62, 5.67, 37.33], [-8.38, 9.19, 36.08], [-11.09, 6.39, 34.4], [-7.54, 5.79, 33.16], [-9.78, 5.6, 32.69], [-7.62, 3.54, 32.7], [-8.01, 9.55, 32.24], [-10.62, 6.88, 30.99], [-6.98, 6.21, 29.27], [-7.77, 9.71, 28.17], [-10.02, 9.56, 27.8], [-12.39, 11.42, 27.62], [-10.19, 7.33, 27.32], [-10.68, 10.99, 26.13]], "largest_force_eV_per_A": 0.032}, "run_times": ["structure search with the learned potential PET-MAD and D3 (216 atoms): 384 s on 16 vCPUs (Intel Xeon).", "r²SCAN+rVV10 potentials and edges of a bulk crystal in our DFT code, 2 runs (4 to 6 atoms): 5 to 6 s each on 16 vCPUs (AMD EPYC).", "HSE06 band edges of a bulk crystal in our DFT code, 2 runs (4 to 6 atoms): 9 to 11 s each on 16 vCPUs (AMD EPYC).", "r²SCAN+rVV10 relaxation of a slab in our DFT code, 3 runs (72 to 216 atoms): 122 to 1,065 s each on 16 vCPUs (AMD EPYC).", "r²SCAN+rVV10 single point of a slab in our DFT code, 3 runs (72 to 216 atoms): 55 to 342 s each on 16 vCPUs (AMD EPYC, Intel Xeon)."]}